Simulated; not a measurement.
{"formula": "VW3B4", "space_group": "Pmm2", "property": "orbital make-up of the electronic states", "method": {"name": "r²SCAN, with Löwdin's projections of the states", "program": "our DFT code", "known_error": "In our tests on 61 crystals, our DFT code and VASP agreed within 0.05 eV on a centre and 1 point on a share nine times in ten, but another choice of orbitals often changes a share by 10 to 60% of itself, and typically moves a centre by 0.1 eV, or by 0.3 for an early metal's d and 0.7 for a metal's p."}, "notes": ["Our DFT code projects the states on free atoms' orbitals, made orthogonal by Löwdin's method, and our own script averages over energy, so counts and shares are approximate.", "A shell's centre is the mean energy of the middle 80% of its filled states, over all its element's atoms, and its marks are the means around their 10% and 90% points. Its count includes its share of the bonds, so a formally empty shell has one too.", "Energies are from the Fermi level, and states are counted down to −17 eV. A shell may have gaps between its marks, so its centre is a mean and needn't be a level. Weight in a distant band can pull a mark far out, and the centre too.", "Densities of states are of both spins, and are converged to about 5%, except beside narrow peaks and in dips. Those at the Fermi level are averaged over about 0.1 eV, so beside a steep edge they take in its tail.", "The rest of the states lies in shells that aren't named, such as most elements' outer s, or in no orbital, as between the atoms. Most metals' empty p shells aren't projected on, so their neighbours' counts and shares take in part of that weight.", "These states are calculated without spin–orbit coupling, which would split W 5d."], "values": {"filled_shells": {"V 3d": {"electrons_per_atom": 3.9, "centre_eV": -2.86, "lower_mark_eV": -6.4, "upper_mark_eV": -0.4}, "W 5d": {"electrons_per_atom": 4.9, "centre_eV": -4.29, "lower_mark_eV": -8.5, "upper_mark_eV": -1.1}, "B 2p": {"electrons_per_atom": 2.6, "centre_eV": -5.87, "lower_mark_eV": -10.2, "upper_mark_eV": -3.1}}, "states_at_the_fermi_level_per_eV_per_atom": 0.41, "mean_states_per_eV_per_atom_in_ranges_from_the_fermi_level": {"−1.5 to 0 eV": 0.28, "−0.3 to 0 eV": 0.37, "0 to 0.3 eV": 0.44, "0 to 1.5 eV": 0.49}, "shares_at_the_fermi_level_percent": {"W 5d": 53, "V 3d": 33, "B 2p": 10, "the rest": 3}, "states_at_the_fermi_level_per_eV_per_atom_of_its_element": {"V 3d": 1.1, "W 5d": 0.59, "B 2p": 0.086}}, "structure": {"cell": {"a": 3.058, "b": 3.136, "c": 8.354}, "sites": [["V", "1a", 0, 0, 0], ["W", "1b", 0, 0.5, 0.4978], ["W", "1c", 0.5, 0, 0.2847], ["W", "1d", 0.5, 0.5, 0.7938], ["B", "1a", 0, 0, 0.7106], ["B", "1b", 0, 0.5, 0.1954], ["B", "1c", 0.5, 0, 0.5847], ["B", "1d", 0.5, 0.5, 0.0753]], "relaxed_in": "r²SCAN", "starting_structure": "a guess, made by putting other elements into another crystal's structure, and relaxing or resizing it with learned potentials"}, "ground_state": {"method": "r²SCAN", "program": "our DFT code", "energy_above_hull_meV_per_atom": 7, "magnetic_order": "none"}, "notes_on_the_results": {"notes": ["Within 1.5 eV of the Fermi level the density of states, per eV and atom and averaged over about 0.1 eV, is highest (0.66) at +1.40 eV. Within 1.5 eV of the Fermi level it is lowest (0.14) at −1.45 eV."]}, "run_times": {"this_property": ["Our DFT code, r²SCAN single point with density of states (8 atoms, 660 k-points, 3,528-point k-mesh for the density of states): 25 s on 16 vCPUs (AMD EPYC)."]}}